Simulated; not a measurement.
{"series": "The size of a vacancy of Ga in crystals with a gap, at the charge 0", "what_changes": "the host", "about": "These values are gathered from the members' own records, and the series may have further members that aren't given here. A pair of members is compared in the methods that have both. The methods disagree on it if two put it in opposite orders, each by more than any stated margin, and it's otherwise too close to tell if one is within that margin. Signs are counted likewise. A percentage is null where the mean size is within the margin. Agreement between methods doesn't show that they're right.", "quantities": [{"quantity": "the relaxation volume, in Å³", "methods_and_checks": ["Plane-wave PAW DFT, from supercells' stresses, with each method on its own lattice. Against measurements, and as a share of their mean size, HSE06 missed the volumes of 12 dopants in Si, Ge, GaAs and diamond by 20% on average, the pressure shifts of 16 levels in Si, Ge, GaAs and InP by 19%, and the traceless dipoles of 6 defects in Si and diamond by 26%, with every clear sign right. Most of those levels' shifts are largely the band's own. No other host was checked, and so no oxide or nitride."], "members": [{"member": "crystalline InGaZnO4 with Ga and Zn ordered", "note": "The search had doubts of its own about this state, such as a rearranged host or a poor fit to a point charge.", "HSE06": 6.4, "DD-r²SCAN": 4.9, "r²SCAN": 3.8}, {"member": "wurtzite GaN", "HSE06": 3.1, "DD-r²SCAN": 2.7, "r²SCAN": 2.6}], "agreement": {"margin": 0.7, "all methods": {"on_each_member's_sign": {"agree": 2, "disagree": 0}, "on_each_pair's_order": {"agree": 1, "disagree": 0}}, "DD-r²SCAN against HSE06": {"on_each_member's_sign": {"agree": 2, "disagree": 0}, "on_each_pair's_order": {"agree": 1, "disagree": 0}, "mean_difference": -0.95, "mean_absolute_difference_as_percent_of_the_mean_size": 20.0, "mean_absolute_difference_in_changes_between_members_as_percent_of_their_mean_size": 33.3}, "r²SCAN against HSE06": {"on_each_member's_sign": {"agree": 2, "disagree": 0}, "on_each_pair's_order": {"agree": 1, "disagree": 0}, "mean_difference": -1.55, "mean_absolute_difference_as_percent_of_the_mean_size": 32.6, "mean_absolute_difference_in_changes_between_members_as_percent_of_their_mean_size": 63.6}}}]}